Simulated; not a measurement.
{"property": "nucleation of a metal on a surface: a small cluster, flat against heaped", "metal": "Ni", "atoms": 2, "substrate": "monolayer 1T-HfS₂", "series": ["Ni clusters on monolayer 1T-HfS₂, by the number of atoms", "Clusters of 2 atoms on monolayer 1T-HfS₂, by the metal", "Clusters of 2 Ni atoms, by the substrate"], "slab": "It's one free-standing layer. Its cell has 48 atoms.", "method": "Plane-wave PAW DFT, with a dipole correction, a 2×2 k-mesh and 0.03 eV of Gaussian smearing, from which the energies are extrapolated to none. r²SCAN+rVV10 (cutoff 510 eV) chose the structures. PBEsol (420 eV) and rev-vdW-DF2 (420 eV) relaxed those again wherever they give a value, with no wider search. Each of these has its own lattice constant. HSE06+D3(BJ) (420 eV) gives single points on r²SCAN+rVV10's structures. In the DFT code each final energy had a search for lower electronic states with collinear spins, which doesn't try every magnetic order. There is no spin–orbit, zero-point or thermal term, and no vibrations were calculated. The free atom is in each method's lowest state, which needn't be the real atom's.", "search": "The learned potentials PET-MAD-S v1.6.0 and PET-OMat-S v1.0.0 (with D3) and a third one relaxed 350 random, grown and altered starts, and any that split or came within 4.3 Å of its periodic image was dropped. r²SCAN+rVV10 at 450 eV on a 1×1 k-mesh shifted off Γ began to relax 8 of their low structures, and went on with 4, of which 2 had the full settings. A potential also chose some of the relaxations' steps, but every structure here ends on DFT's own forces (at most 0.06 eV/Å, or 0.08 in the other relaxed methods).", "definitions": "A cluster is heaped if an atom sits on top of others, or stands over 1.2 Å above one and clearly further from the slab, so an upright one counts. Any other is called flat, and can be tilted, puckered or even three-dimensional. Either may be a saddle. One under which a bond of the slab has parted counts apart, as reacted. Reactions, alloying and defects weren't searched for. But for their difference, the energies are of the lower of flat and heaped, and a positive binding is a gain.", "known_errors": "This method missed our own marks against measurements. In r²SCAN+rVV10, dimers' binding on metals had a median error of 47% (0.09 eV; always guessing the measured median gives 34%), too strong in 6 of 14, with the right sign in 10 of 11 changes over 0.1 eV. Lone atoms' binding, nearly all on metals, had a median error of 26% (0.53 eV; always guessing the measured median gives 15%), too strong in 21 of 26, with the right sign in 48 of 62 changes over 0.1 eV. Whether the flat cluster of six is the lower gave the observed wetting in 50 of 59 pairs, and wrongly said 'wets' in 9 and 'does not wet' in 0, while guessing that metals alone are wetted gets 50. No nitride, silica or passivated face was among these. A search of twice the effort from another seed, on 25 random pairs of this sort, ended over 0.1 eV lower for 8 of 129 structures and as much higher for 1 (by at most 1.2 eV, or 11% of that one's binding against free atoms). It found 6 forms that the first hadn't, and missed 3. With a denser mesh (and a metal one layer thicker) or a wider sheet, the binding per atom of 12 clusters of four against free atoms moved by at most 0.09 eV (2%). Heaped less flat moved by at most 0.11 eV (10% of its mean size), but for one case whose new search missed the lowest heap, by 2.0 eV.", "doubts": ["Some of these results are doubtful; see the notes after them."], "energies_eV": {"heaped less flat, for the whole cluster (positive if flat is lower)": {"r²SCAN+rVV10": 2.71, "rev-vdW-DF2": 3.04, "HSE06+D3(BJ)": 2.08}, "binding per atom, against lone adatoms": {"r²SCAN+rVV10": -0.41, "PBEsol": -0.46, "rev-vdW-DF2": -0.4, "HSE06+D3(BJ)": -0.44}, "binding of the last atom, against a lone adatom": {"r²SCAN+rVV10": -0.81, "PBEsol": -0.91, "rev-vdW-DF2": -0.8, "HSE06+D3(BJ)": -0.88}, "energy per atom over the bulk metal": {"r²SCAN+rVV10": 1.03, "PBEsol": 0.67, "rev-vdW-DF2": 0.83}, "binding per atom, against free atoms": {"r²SCAN+rVV10": 3.81, "PBEsol": 4.79, "rev-vdW-DF2": 4.04, "HSE06+D3(BJ)": 2.91}}, "agreement_on_the_sign": {"heaped less flat, for the whole cluster (positive if flat is lower)": "all 3 methods agree", "binding per atom, against lone adatoms": "all 4 methods agree"}, "changes_of_form": ["In PBEsol the heaped cluster became flat."], "structures_in_r²SCAN+rVV10": {"surface_cell_ang": [[14.53, 0.0], [7.27, 12.59]], "flat": {"shape": "a line", "raised_atoms": 0, "distances_between_neighbours_ang": [2.35], "each_atom's_nearest_in_the_slab_ang": ["S 2.14, S 2.24, S 2.25, Hf 2.39", "S 2.11, S 2.21, S 2.22"], "heights_over_the_clean_slab's_highest_atom_but_H_ang": [0.64, 0.34], "largest_move_of_a_slab_atom_but_H_ang": 0.32, "bader_charge_e": 0.43, "atoms'_Hirshfeld_moments_muB": [0.0, 0.0], "moment_of_the_cell_muB": 0.0, "highest_filled_and_lowest_empty_level_on_the_mesh_from_the_vacuum_eV": [-5.38, -4.8], "binding_within_the_cluster_lifted_off_and_frozen_eV": 1.91, "binding_of_that_frozen_cluster_to_the_slab_eV": 5.72, "distance_to_its_periodic_image_ang": 12.6, "atoms_from_its_middle_ang": ["Ni -1.01 0.58 0.15", "Ni 1.01 -0.58 -0.15"], "nearest_slab_atoms_ang": ["S 2.82 -1.63 -0.44", "S -2.78 1.60 -0.50", "S -0.94 -1.59 -0.42", "S 0.90 1.61 -0.42", "Hf -0.87 0.50 -2.24", "Hf 2.75 0.51 -1.91", "Hf 0.93 -2.64 -1.92", "S 1.00 -0.58 -3.47"]}, "heaped": {"shape": "a line", "raised_atoms": 1, "distances_between_neighbours_ang": [2.2], "each_atom's_nearest_in_the_slab_ang": ["S 3.67", "S 2.23, S 2.24, S 2.24, Hf 2.56"], "heights_over_the_clean_slab's_highest_atom_but_H_ang": [3.04, 0.84], "largest_move_of_a_slab_atom_but_H_ang": 0.28, "bader_charge_e": 0.28, "atoms'_Hirshfeld_moments_muB": [1.7, 0.4], "moment_of_the_cell_muB": 2.0, "highest_filled_and_lowest_empty_level_on_the_mesh_from_the_vacuum_eV": [-5.45, -4.81], "binding_within_the_cluster_lifted_off_and_frozen_eV": 2.04, "binding_of_that_frozen_cluster_to_the_slab_eV": 2.88, "distance_to_its_periodic_image_ang": 14.5, "atoms_from_its_middle_ang": ["Ni 0.03 0.03 1.10", "Ni -0.03 -0.03 -1.10"], "nearest_slab_atoms_ang": ["S 1.75 1.00 -1.99", "S -1.81 0.99 -1.99", "S -0.03 -2.09 -1.99", "Hf -0.03 -0.03 -3.66"]}}, "states_in_HSE06+D3(BJ)": {"flat": {"moment_of_the_cell_muB": 0.0, "highest_filled_and_lowest_empty_level_on_the_mesh_from_the_vacuum_eV": [-5.66, -4.64]}, "heaped": {"moment_of_the_cell_muB": 2.0, "highest_filled_and_lowest_empty_level_on_the_mesh_from_the_vacuum_eV": [-5.43, -4.64]}, "clean slab": {"band_edges_from_the_vacuum_on_a_3x3_mesh_through_Gamma_eV": [-7.02, -4.89]}, "D3's_part_of_heaped_less_flat_which_can_jump_with_coordination_eV": 0.17}, "lone_adatom": {"binding_against_the_free_atom_eV": {"r²SCAN+rVV10": 4.22, "PBEsol": 5.25, "rev-vdW-DF2": 4.44, "HSE06+D3(BJ)": 3.35}, "in_r²SCAN+rVV10": {"each_atom's_nearest_in_the_slab_ang": ["S 2.16, S 2.16, S 2.16"], "heights_over_the_clean_slab's_highest_atom_but_H_ang": [0.34], "largest_move_of_a_slab_atom_but_H_ang": 0.07, "bader_charge_e": 0.24, "atoms'_Hirshfeld_moments_muB": [0.0], "moment_of_the_cell_muB": 0.0, "highest_filled_and_lowest_empty_level_on_the_mesh_from_the_vacuum_eV": [-6.08, -4.99]}}, "free_atom's_unpaired_electrons": {"r²SCAN+rVV10": 2.0, "PBEsol": 2.0, "rev-vdW-DF2": 2.0, "HSE06+D3(BJ)": 2.0}, "bulk_metal_cohesive_energy_eV": {"r²SCAN+rVV10": 4.85, "PBEsol": 5.46, "rev-vdW-DF2": 4.88}, "clean_slab_in_r²SCAN+rVV10": {"band_edges_from_the_vacuum_on_a_3x3_mesh_through_Gamma_eV": [-6.71, -5.08]}, "notes_on_the_results": {"doubts": ["The program questioned the state or energy of the free atom in rev-vdW-DF2 (unfinished_search)."]}, "run_times": ["relaxations with a learned potential, and not DFT, 5 runs (49 to 50 atoms): 1 to 8 s each on one shared H100.", "search for a cluster's structures on the learned potential PET-MAD-S v1.6.0, 2 runs (49 to 50 atoms): 57 to 274 s each on 8 vCPUs (AMD EPYC, Intel Xeon).", "search for a cluster's structures on the learned potential PET-OMat-S v1.0.0, 2 runs (49 to 50 atoms): 56 to 305 s each on 8 vCPUs (AMD EPYC, Intel Xeon).", "r²SCAN+rVV10 points of a first look at a cluster, in the DFT code, 5 runs (49 to 50 atoms): 180 to 450 s each on 8 vCPUs (AMD EPYC, AMD EPYC 9755, Intel Xeon).", "r²SCAN+rVV10 points of a first look at a cluster (first steps chosen on PET-MAD-S v1.6.0, corrected to them), in the DFT code, 5 runs (49 to 50 atoms): 144 to 276 s each on 8 vCPUs (AMD EPYC, Intel Xeon).", "r²SCAN+rVV10 points of a first look at a cluster (first steps chosen on PET-OMat-S v1.0.0, corrected to them), in the DFT code, 3 runs (49 to 50 atoms): 149 to 333 s each on 8 vCPUs (AMD EPYC, Intel Xeon).", "r²SCAN+rVV10 points that relax a cluster (first steps chosen on PET-MAD-S v1.6.0, corrected to them), in the DFT code, 3 runs (49 to 50 atoms): 43 to 237 s each on 8 vCPUs (AMD EPYC, Intel Xeon).", "r²SCAN+rVV10 points that relax a cluster, in the DFT code, 2 runs (50 atoms): 273 to 337 s each on 8 vCPUs (Intel Xeon).", "r²SCAN+rVV10 points that relax a cluster, with the search for lower states (first steps chosen on PET-MAD-S v1.6.0, corrected to them), in the DFT code, 2 runs (49 to 50 atoms): 555 to 702 s each on 16 vCPUs (Intel Xeon, Intel Xeon 6975P-C).", "r²SCAN+rVV10 points that relax a cluster, with the search for lower states, in the DFT code (50 atoms): 1,564 s on 16 vCPUs (Intel Xeon Platinum 8488C).", "PBEsol points that relax a cluster, with the search for lower states (first steps chosen on PET-MAD-S v1.6.0, corrected to them), in the DFT code, 2 runs (49 to 50 atoms): 113 to 281 s each on 16 vCPUs (AMD EPYC, AMD EPYC 9755).", "rev-vdW-DF2 points that relax a cluster, with the search for lower states (first steps chosen on PET-MAD-S v1.6.0, corrected to them), in the DFT code, 2 runs (49 to 50 atoms): 254 to 518 s each on 16 vCPUs (AMD EPYC 9755, Intel Xeon).", "HSE06+D3(BJ) single point of a cluster on its slab, with the search for lower states, in the DFT code, 3 runs (49 to 50 atoms): 974 to 7,356 s each on 32 vCPUs (AMD EPYC 9755, Intel Xeon).", "r²SCAN+rVV10 single points of a cluster lifted off its slab, with the search for lower states, in the DFT code, 2 runs (2 atoms): 322 to 422 s each on 8 vCPUs (AMD EPYC 9755, Intel Xeon).", "PBEsol points that relax a cluster, with the search for lower states, in the DFT code, 2 runs (50 atoms): 329 to 969 s each on 16 vCPUs (AMD EPYC, Intel Xeon).", "rev-vdW-DF2 points that relax a cluster, with the search for lower states, in the DFT code (50 atoms): 251 s on 16 vCPUs (AMD EPYC).", "r²SCAN+rVV10 scan of a sheet's lattice constant in the DFT code (3 atoms): 15 s on 8 vCPUs (AMD EPYC).", "r²SCAN+rVV10 relaxation of a clean slab (48 atoms): 117 s on 16 vCPUs (AMD EPYC).", "test of whether clusters break a slab's bonds, on the learned potential PET-MAD-S v1.6.0 (52 atoms): 117 s on 4 vCPUs (AMD EPYC).", "test of whether clusters break a slab's bonds, on the learned potential PET-OMat-S v1.0.0 (52 atoms): 65 s on 4 vCPUs (Intel Xeon).", "drawing of a cluster's random starts, 14 runs (49 to 54 atoms): 2 to 4 s each on 4 vCPUs (AMD EPYC, Intel Xeon).", "PBEsol scan of a sheet's lattice constant in the DFT code (3 atoms): 12 s on 8 vCPUs (AMD EPYC).", "PBEsol relaxation of a clean slab, 2 runs (48 atoms): 10 to 64 s each on 16 vCPUs (AMD EPYC).", "rev-vdW-DF2 scan of a sheet's lattice constant in the DFT code (3 atoms): 22 s on 8 vCPUs (AMD EPYC).", "rev-vdW-DF2 relaxation of a clean slab, 2 runs (48 atoms): 16 to 144 s each on 16 vCPUs (AMD EPYC).", "r²SCAN+rVV10 single point of a clean slab, with the search for lower states, in the DFT code (48 atoms): 183 s on 16 vCPUs (AMD EPYC).", "r²SCAN+rVV10 states of a free atom in the DFT code (1 atoms): 150 s on 8 vCPUs (AMD EPYC).", "r²SCAN+rVV10 relaxation of a bulk metal in the DFT code (1 atoms): 9 s on 8 vCPUs (AMD EPYC).", "r²SCAN+rVV10 single point of a clean slab, for its band edges, in the DFT code (48 atoms): 10 s on one H200.", "PBEsol single point of a clean slab, with the search for lower states, in the DFT code (48 atoms): 49 s on 16 vCPUs (AMD EPYC).", "PBEsol states of a free atom in the DFT code (1 atoms): 58 s on 8 vCPUs (AMD EPYC).", "PBEsol relaxation of a bulk metal in the DFT code (1 atoms): 9 s on 8 vCPUs (AMD EPYC).", "rev-vdW-DF2 single point of a clean slab, with the search for lower states, in the DFT code (48 atoms): 61 s on 16 vCPUs (AMD EPYC).", "rev-vdW-DF2 states of a free atom in the DFT code (1 atoms): 288 s on 8 vCPUs (AMD EPYC).", "rev-vdW-DF2 relaxation of a bulk metal in the DFT code (1 atoms): 9 s on 8 vCPUs (AMD EPYC).", "HSE06+D3(BJ) single point of a clean slab, with the search for lower states, in the DFT code (48 atoms): 37 s on one H200.", "HSE06+D3(BJ) states of a free atom in the DFT code (1 atoms): 130 s on 8 vCPUs (AMD EPYC).", "HSE06+D3(BJ) single point of a clean slab, for its band edges, in the DFT code (48 atoms): 12 s on one H200."]}